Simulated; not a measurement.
{"formula": "Y4Rh7Bi6", "space_group": "Im-3m", "property": "orbital make-up of the electronic states", "method": {"name": "r²SCAN, with Löwdin's projections of the states", "program": "our DFT code", "known_error": "In our tests on 61 crystals, our DFT code and VASP agreed within 0.05 eV on a centre and 1 point on a share nine times in ten, but another choice of orbitals often changes a share by 10 to 60% of itself, and typically moves a centre by 0.1 eV, or by 0.3 for an early metal's d and 0.7 for a metal's p."}, "notes": ["Our DFT code projects the states on free atoms' orbitals, made orthogonal by Löwdin's method, and our own script averages over energy, so counts and shares are approximate.", "A shell's centre is the mean energy of the middle 80% of its filled states, over all its element's atoms, and its marks are the means around their 10% and 90% points. Its count includes its share of the bonds, so a formally empty shell has one too.", "Energies are from the Fermi level, and states are counted down to −12 eV, or −17 for Y 4d, Bi 6s and Bi 6p. A shell may have gaps between its marks, so its centre is a mean and needn't be a level. Weight in a distant band can pull a mark far out, and the centre too.", "Densities of states are of both spins, and are converged to about 5%, except beside narrow peaks and in dips. Those at the Fermi level are averaged over about 0.1 eV, so beside a steep edge they take in its tail.", "The rest of the states lies in shells that aren't named, such as most elements' outer s, or in no orbital, as between the atoms. Most metals' empty p shells aren't projected on, so their neighbours' counts and shares take in part of that weight.", "The d shell of Y is wide enough to take in part of the neighbours' states, so its weight in the filled states and at the Fermi level can be too high.", "These states are calculated without spin–orbit coupling, which would split Bi 6p."], "values": {"filled_shells": {"Y 4d": {"electrons_per_atom": 2.1, "centre_eV": -2.92, "lower_mark_eV": null, "upper_mark_eV": -0.6}, "Rh 4d": {"electrons_per_atom": 8.4, "centre_eV": -2.51, "lower_mark_eV": -4.3, "upper_mark_eV": -1.1}, "Bi 6s": {"electrons_per_atom": 1.6, "centre_eV": -11.94, "lower_mark_eV": -12.8, "upper_mark_eV": -8.1}, "Bi 6p": {"electrons_per_atom": 3.3, "centre_eV": -3.9, "lower_mark_eV": -5.7, "upper_mark_eV": -1.3}}, "states_at_the_fermi_level_per_eV_per_atom": 0.47, "mean_states_per_eV_per_atom_in_ranges_from_the_fermi_level": {"−1.5 to 0 eV": 0.52, "−0.3 to 0 eV": 0.41, "0 to 0.3 eV": 0.49, "0 to 1.5 eV": 0.5}, "shares_at_the_fermi_level_percent": {"Rh 4d": 55, "Y 4d": 19, "Bi 6p": 19, "Bi 6s": 3, "the rest": 4}, "states_at_the_fermi_level_per_eV_per_atom_of_its_element": {"Y 4d": 0.37, "Rh 4d": 0.62, "Bi 6s": 0.044, "Bi 6p": 0.25}}, "structure": {"cell": {"a": 8.932}, "sites": [["Y", "8c", 0.25, 0.25, 0.25], ["Rh", "2a", 0, 0, 0], ["Rh", "12d", 0.25, 0, 0.5], ["Bi", "12e", 0.3151, 0, 0]], "relaxed_in": "r²SCAN", "starting_structure": "a guess, made by putting other elements into a known structure and scaling its cell"}, "ground_state": {"method": "r²SCAN", "program": "our DFT code", "energy_above_hull_meV_per_atom": 6, "magnetic_order": "none"}, "notes_on_the_results": {"notes": ["Part of Y 4d lies far down, among the s bands, which pull its lower mark down to −8.0 eV, so that isn't given as a value.", "Within 1.5 eV of the Fermi level the density of states, per eV and atom and averaged over about 0.1 eV, is highest (1.20) at the lower end of that range. Within 1.5 eV of the Fermi level it is lowest (0.21) at +1.20 eV."]}, "run_times": {"this_property": ["Our DFT code, r²SCAN single point with density of states (17 atoms, 6×6×6 k-mesh, 11×11×11 k-mesh for the density of states): 46 s on 16 vCPUs (Intel Xeon)."]}}